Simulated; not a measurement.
{"material": "Fm-3m TaC(100) on I-4 BPO₄(100)", "family": "metals on semiconductors and insulators", "design": {"substrate": "BPO4", "film": "TaC", "fit": 1}, "method": "One abrupt interface between two stoichiometric slabs in vacuum, at 0 K, with the film strained to the substrate. Indices are on the axes of each space group's standard setting. Each crystal was relaxed beforehand in r²SCAN+rVV10 in VASP. The learned potential PET-MAD ranked its faces and endings, and with D3 chose the arrangement, and but for magnetic metals and some other magnets set the film's thinning and inner displacements and each slab's far face, which DFT holds as they are. r²SCAN+rVV10 in our DFT code (PAW, 480 eV, dipole correction) relaxed up to 6 Å on each side of the interface, and the same atoms of each slab alone, for up to three pairs of endings. The values are those of the pair with the highest work of separation less the cost of its two cuts, which is the potential's less what the bare slabs gain in DFT. Band edges are those of the unstrained bulk crystals in HSE06, plus any spin–orbit shift from r²SCAN in VASP, lined up by the atoms' potentials in each slab's middle, and followed to the interface along any field there.", "check_against_measurements": {"summary": "The barriers were compared with published measurements on 249 pairs, whatever face was measured and with a pair's two barriers related by its measured gap, and were 0.45 eV off for electrons and 0.53 for holes (root mean square), with the largest misses on wide gaps. Their differences between two substrates under one metal beat predicting none, though for electrons only narrowly without the gaps of over 5 eV, but those between two metals on one substrate didn't: they were 0.44 eV off against 0.38, though 70% of those measured at 0.2 eV or more had the right sign. The works were compared with those of 62 pairs, mostly from liquid drops on ceramics or glass and then raised by 28% (the median by which the solid metals' calculated surface energies exceed their liquids' measured surface tensions), and were 0.76 J/m² too high on average, most of all on nitrides, SiC and diamond, and their differences were worse than predicting none (1.04 against 0.54 J/m²). The dipole is unchecked. Where two metals' barriers were calculated to differ by 0.65 eV or more, the measured difference was typically a third of that, so a ranking of metals is the calculation's, and may not hold in real contacts. The 25 electron barriers that were calculated at 0.6 eV or less, with 1.5 eV or more for holes, were 0.5 eV too low on average. About a fifth of the library was added after this comparison: most of its magnets, ordered alloys and semimetals, every crystal of over 24 atoms, and those with Pr, Nd or a noble gas. Eleven electron barriers with those metals, seven of them Cr's, were then 0.77 eV off, or 0.43 without Cr on BN, which was 2.2 eV too low. Three more were stopped unfinished.", "properties": {"electron barrier": {"bar": "missed, with an error in a change of substrate of 0.63 eV, against a bar of 0.40 and 1.31 for predicting no change", "least_change_taken_as_resolved": "0.65 eV"}, "hole barrier": {"bar": "missed, with an error in a change of substrate of 0.80 eV, against a bar of 0.40 and 1.71 for predicting no change", "least_change_taken_as_resolved": "0.8 eV"}}, "failed": {"a barrier's change between two metals on one substrate": "an error of 0.44 eV, against a bar of 0.40 and 0.38 for predicting no change", "work of separation": "an error in a change of 1.04 J/m², against a bar of 0.45 and 0.54 for predicting no change"}}, "warnings": ["Nothing tests how far the two crystals would react in time, or whether this interface could be grown. Other faces, endings or oxygen contents can give very different values."], "caution": "Some of these results are doubtful; see the notes after them.", "substrate": {"formula": "BPO4", "space_group": "I-4", "lattice_lengths_A": [4.308, 4.308, 6.648], "face": "(100)", "cells_in_the_ending": 1, "outer_planes_before_relaxing": "O, O at 0.5 Å, BP at 1.1 Å, O at 1.7 Å (the cut goes through a plane of O₂, and leaves it partly filled, with O)", "on_the_relaxed_bare_face": "each element's outermost atom lies at a depth of 0.0 Å for O, 1.0 Å for P and 1.5 Å for B", "hse06_gap_eV": 9.64, "r2scan_rvv10_gap_without_spin_orbit_coupling_eV": 8.28, "spin_orbit_coupling_included": false, "bare_ionisation_energy_eV": 11.68, "bare_electron_affinity_eV": 2.04}, "film": {"formula": "TaC", "space_group": "Fm-3m", "lattice_lengths_A": [4.455, 4.455, 4.455], "face": "(100)", "cells_in_the_ending": 1, "outer_planes_before_relaxing": "TaC, TaC at 2.2 Å", "on_the_relaxed_bare_face": "each element's outermost atom lies at a depth of 0.0 Å for C and 0.2 Å for Ta", "note": "The lattice lengths are the unstrained crystal's, and the bare levels the strained film's.", "bare_work_function_eV": 3.57}, "fit": "6 cells of TaC(100) on 2 of BPO₄(100), with [001] along [010], in 57.3 Å² and 180 atoms; the film is strained by −0.5% and −3.3% in the plane and +0.6% along its normal", "values": {"electron_barrier_eV": 1.21, "hole_barrier_eV": 8.43, "work_of_separation_J_per_m2": 0.32, "shortest_distance_across_A": 2.42, "interface_dipole_eV": 0.32}, "standard_errors": {}, "definitions": {"electron_barrier_eV": "The substrate's conduction edge less the Fermi level.", "hole_barrier_eV": "The Fermi level less the substrate's valence edge.", "work_of_separation_J_per_m2": "The energy to part the interface into two relaxed slabs, with the film still strained.", "shortest_distance_across_A": "The shortest distance between an atom of the substrate and one of the film.", "interface_dipole_eV": "How far joining raises the film's levels against the substrate's, from where a common vacuum level puts them."}, "search": ["the learned potential PET-MAD, with D3's dispersion, relaxed 32 placings, and has a work of separation of 0.81 J/m² for this one", "BPO₄ ends, before relaxing and in one cell of its face, in O, O at 0.5 Å, BP at 1.1 Å, O at 1.7 Å (the cut goes through a plane of O₂, and leaves it partly filled, with O)", "TaC ends, before relaxing and in one cell of its face, in TaC, TaC at 2.2 Å"], "other_endings": [], "bonding": "shortest distance across 2.42 Å (Ta–O, the film's atom first); contacts within 1.17 times their covalent radii and 0.7 Å of both atoms' shortest: Ta–O 3.5 per nm² at 2.42–2.59 Å", "structure": {"cell_A": [[4.308, 0.0, 0.0], [0.0, 13.297, 0.0], [0.0, 0.0, 48.0]], "symbols": "O O B P O O O O B P O O O O B P O O O O B P O O O O B P O O O O B P O O O O B P O O O O B P O O O O B P O O O O B P O O O O B P O O O O B P O O O O B P O O O O B P O O O O B P O O O O B P O O O O B P O O O O B P O O Ta C Ta C Ta C Ta C Ta C Ta C Ta C Ta C Ta C Ta C Ta C Ta C Ta C Ta C Ta C Ta C Ta C Ta C Ta C Ta C Ta C Ta C Ta C Ta C Ta C Ta C Ta C Ta C Ta C Ta C Ta C Ta C Ta C Ta C Ta C Ta C", "substrate_atoms": 108, "positions_from_the_learned_potential_A": [[2.77, 2.58, 7.44], [0.93, 0.88, 8.04], [0.09, 0.28, 8.93], [2.16, 1.77, 8.47], [3.11, 0.65, 9.13], [0.59, 5.86, 9.66], [1.56, 2.47, 9.74], [3.19, 4.14, 10.15], [2.15, 3.3, 10.75], [4.29, 4.97, 10.79], [1.11, 4.14, 11.37], [2.77, 2.51, 11.82], [3.69, 5.83, 11.9], [1.04, 0.82, 12.32], [4.31, 0.0, 12.95], [2.15, 1.67, 12.94], [3.27, 0.82, 13.56], [0.62, 5.83, 13.99], [1.53, 2.51, 14.06], [3.2, 4.14, 14.48], [2.15, 3.32, 15.1], [0.0, 4.99, 15.1], [1.11, 4.14, 15.72], [2.77, 2.51, 16.14], [3.69, 5.83, 16.21], [1.04, 0.82, 16.63], [0.0, 0.0, 17.25], [2.15, 1.66, 17.25], [3.27, 0.82, 17.87], [0.62, 5.83, 18.29], [1.53, 2.51, 18.37], [3.2, 4.14, 18.79], [2.15, 3.32, 19.41], [0.0, 4.99, 19.41], [1.11, 4.14, 20.03], [2.77, 2.51, 20.45], [3.69, 5.83, 20.52], [1.04, 0.82, 20.94], [4.3, 13.3, 21.53], [2.17, 1.64, 21.53], [3.27, 0.8, 22.19], [0.67, 5.81, 22.54], [1.54, 2.44, 22.7], [3.3, 4.0, 22.98], [2.23, 3.26, 23.65], [0.1, 4.86, 23.56], [1.23, 4.12, 24.26], [2.85, 2.49, 24.74], [3.73, 5.66, 24.72], [1.19, 0.85, 25.51], [4.23, 0.41, 25.67], [2.2, 1.96, 26.03], [3.39, 1.05, 26.58], [1.67, 2.96, 26.98], [2.77, 9.22, 7.44], [0.93, 7.53, 8.04], [0.09, 6.93, 8.93], [2.16, 8.42, 8.47], [3.11, 7.3, 9.13], [0.59, 12.5, 9.66], [1.56, 9.12, 9.74], [3.19, 10.79, 10.15], [2.15, 9.95, 10.75], [4.29, 11.62, 10.79], [1.11, 10.79, 11.37], [2.77, 9.15, 11.82], [3.69, 12.48, 11.9], [1.04, 7.46, 12.32], [4.31, 6.65, 12.95], [2.15, 8.31, 12.94], [3.27, 7.47, 13.56], [0.62, 12.48, 13.99], [1.53, 9.15, 14.06], [3.2, 10.79, 14.48], [2.15, 9.97, 15.1], [0.0, 11.63, 15.1], [1.11, 10.79, 15.72], [2.77, 9.15, 16.14], [3.69, 12.48, 16.21], [1.04, 7.47, 16.63], [0.0, 6.65, 17.25], [2.15, 8.31, 17.25], [3.27, 7.47, 17.87], [0.62, 12.48, 18.29], [1.53, 9.15, 18.37], [3.2, 10.79, 18.79], [2.15, 9.97, 19.41], [0.0, 11.63, 19.41], [1.11, 10.79, 20.03], [2.77, 9.15, 20.45], [3.69, 12.48, 20.52], [1.04, 7.47, 20.94], [4.3, 6.65, 21.51], [2.16, 8.32, 21.56], [3.27, 7.46, 22.2], [0.59, 12.48, 22.66], [1.54, 9.16, 22.72], [3.06, 10.92, 23.28], [2.06, 9.99, 23.79], [4.26, 11.69, 23.78], [0.98, 10.76, 24.43], [2.65, 9.18, 24.88], [3.75, 12.64, 24.95], [1.28, 7.09, 25.1], [4.31, 6.71, 25.36], [2.19, 8.13, 25.9], [3.51, 7.37, 26.24], [1.53, 8.53, 27.15], [1.59, 1.29, 40.32], [1.59, 12.37, 40.56], [3.74, 1.28, 38.17], [1.59, 1.28, 38.25], [1.59, 1.28, 35.99], [1.59, 3.5, 35.99], [3.74, 1.29, 33.72], [1.59, 1.29, 33.79], [1.59, 1.33, 31.57], [3.74, 1.28, 31.5], [3.75, 1.26, 29.43], [1.59, 1.25, 29.22], [1.59, 5.72, 40.32], [1.59, 3.5, 40.56], [3.74, 5.72, 38.17], [1.59, 5.72, 38.25], [1.59, 5.71, 35.99], [1.59, 7.93, 35.99], [3.74, 5.71, 33.69], [1.59, 5.71, 33.76], [1.59, 5.72, 31.52], [3.74, 5.71, 31.47], [3.74, 5.72, 29.4], [1.59, 5.72, 29.09], [3.75, 3.5, 40.32], [3.75, 1.29, 40.56], [1.59, 3.5, 38.17], [3.74, 3.5, 38.25], [3.74, 3.5, 35.99], [3.74, 5.71, 35.99], [1.59, 3.51, 33.68], [3.74, 3.5, 33.76], [3.75, 3.49, 31.52], [1.59, 3.51, 31.41], [1.6, 3.48, 29.25], [3.75, 3.49, 29.15], [1.59, 10.15, 40.32], [1.59, 7.93, 40.56], [3.74, 10.15, 38.17], [1.59, 10.15, 38.25], [1.59, 10.15, 35.99], [1.59, 12.36, 35.99], [3.74, 10.14, 33.73], [1.59, 10.15, 33.8], [1.59, 10.1, 31.61], [3.74, 10.15, 31.52], [3.74, 10.18, 29.47], [1.59, 10.19, 29.27], [3.75, 7.94, 40.32], [3.75, 5.72, 40.56], [1.59, 7.93, 38.17], [3.74, 7.93, 38.25], [3.74, 7.93, 35.99], [3.74, 10.15, 35.99], [1.59, 7.92, 33.7], [3.74, 7.93, 33.78], [3.74, 7.93, 31.56], [1.58, 7.92, 31.46], [1.58, 7.97, 29.3], [3.74, 7.95, 29.21], [3.75, 12.37, 40.32], [3.75, 10.15, 40.56], [1.59, 12.36, 38.17], [3.74, 12.36, 38.25], [3.74, 12.36, 35.99], [3.74, 1.28, 35.99], [1.59, 12.37, 33.73], [3.74, 12.37, 33.8], [3.74, 12.38, 31.6], [1.59, 12.36, 31.52], [1.59, 12.36, 29.47], [3.75, 12.36, 29.2]], "relaxed_positions_A": [[2.77, 2.58, 7.44], [0.93, 0.88, 8.04], [0.09, 0.28, 8.93], [2.16, 1.77, 8.47], [3.11, 0.65, 9.13], [0.59, 5.86, 9.66], [1.56, 2.47, 9.74], [3.19, 4.14, 10.15], [2.15, 3.3, 10.75], [4.29, 4.97, 10.79], [1.11, 4.14, 11.37], [2.77, 2.51, 11.82], [3.69, 5.83, 11.9], [1.04, 0.82, 12.32], [4.31, 0.0, 12.95], [2.15, 1.67, 12.94], [3.27, 0.82, 13.56], [0.62, 5.83, 13.99], [1.53, 2.51, 14.06], [3.2, 4.14, 14.48], [2.15, 3.32, 15.1], [0.0, 4.99, 15.1], [1.11, 4.14, 15.72], [2.77, 2.51, 16.14], [3.69, 5.83, 16.21], [1.04, 0.82, 16.63], [0.0, 0.0, 17.25], [2.15, 1.66, 17.25], [3.27, 0.82, 17.87], [0.62, 5.83, 18.29], [1.53, 2.51, 18.37], [3.2, 4.14, 18.79], [2.15, 3.32, 19.41], [0.0, 4.99, 19.41], [1.11, 4.14, 20.03], [2.77, 2.51, 20.45], [3.69, 5.83, 20.52], [1.04, 0.82, 20.94], [4.31, 13.29, 21.57], [2.16, 1.65, 21.56], [3.27, 0.81, 22.18], [0.66, 5.82, 22.55], [1.54, 2.48, 22.68], [3.3, 4.04, 23.0], [2.24, 3.26, 23.69], [0.09, 4.89, 23.62], [1.24, 4.14, 24.27], [2.85, 2.46, 24.7], [3.73, 5.7, 24.77], [1.23, 0.79, 25.5], [4.27, 0.36, 25.76], [2.21, 1.94, 26.03], [3.42, 1.07, 26.58], [1.63, 2.96, 26.89], [2.77, 9.22, 7.44], [0.93, 7.53, 8.04], [0.09, 6.93, 8.93], [2.16, 8.42, 8.47], [3.11, 7.3, 9.13], [0.59, 12.5, 9.66], [1.56, 9.12, 9.74], [3.19, 10.79, 10.15], [2.15, 9.95, 10.75], [4.29, 11.62, 10.79], [1.11, 10.79, 11.37], [2.77, 9.15, 11.82], [3.69, 12.48, 11.9], [1.04, 7.46, 12.32], [4.31, 6.65, 12.95], [2.15, 8.31, 12.94], [3.27, 7.47, 13.56], [0.62, 12.48, 13.99], [1.53, 9.15, 14.06], [3.2, 10.79, 14.48], [2.15, 9.97, 15.1], [0.0, 11.63, 15.1], [1.11, 10.79, 15.72], [2.77, 9.15, 16.14], [3.69, 12.48, 16.21], [1.04, 7.47, 16.63], [0.0, 6.65, 17.25], [2.15, 8.31, 17.25], [3.27, 7.47, 17.87], [0.62, 12.48, 18.29], [1.53, 9.15, 18.37], [3.2, 10.79, 18.79], [2.15, 9.97, 19.41], [0.0, 11.63, 19.41], [1.11, 10.79, 20.03], [2.77, 9.15, 20.45], [3.69, 12.48, 20.52], [1.04, 7.47, 20.94], [4.31, 6.65, 21.55], [2.15, 8.33, 21.58], [3.27, 7.47, 22.19], [0.6, 12.49, 22.65], [1.54, 9.19, 22.69], [3.11, 10.9, 23.26], [2.09, 9.99, 23.82], [4.28, 11.7, 23.81], [1.03, 10.79, 24.42], [2.68, 9.14, 24.81], [3.76, 12.63, 24.96], [1.28, 7.1, 25.17], [4.3, 6.75, 25.46], [2.18, 8.19, 25.93], [3.49, 7.43, 26.3], [1.49, 8.73, 27.09], [1.53, 1.41, 40.4], [1.53, 12.49, 40.65], [3.68, 1.41, 38.25], [1.53, 1.41, 38.33], [1.53, 1.4, 36.07], [1.53, 3.62, 36.07], [3.68, 1.41, 33.78], [1.53, 1.4, 33.85], [1.53, 1.4, 31.61], [3.69, 1.41, 31.57], [3.69, 1.38, 29.48], [1.53, 1.39, 29.29], [1.53, 5.84, 40.4], [1.53, 3.62, 40.65], [3.68, 5.84, 38.25], [1.53, 5.84, 38.33], [1.53, 5.84, 36.07], [1.53, 8.05, 36.07], [3.68, 5.84, 33.76], [1.53, 5.84, 33.83], [1.53, 5.84, 31.57], [3.68, 5.83, 31.53], [3.68, 5.84, 29.45], [1.53, 5.84, 29.19], [3.69, 3.63, 40.4], [3.69, 1.41, 40.65], [1.53, 3.62, 38.25], [3.68, 3.62, 38.33], [3.69, 3.62, 36.07], [3.68, 5.84, 36.07], [1.53, 3.62, 33.76], [3.68, 3.62, 33.83], [3.69, 3.63, 31.58], [1.53, 3.62, 31.53], [1.54, 3.59, 29.4], [3.69, 3.61, 29.25], [1.53, 10.27, 40.4], [1.53, 8.06, 40.65], [3.68, 10.27, 38.25], [1.53, 10.27, 38.33], [1.53, 10.27, 36.07], [1.53, 12.48, 36.07], [3.68, 10.27, 33.79], [1.53, 10.27, 33.86], [1.53, 10.27, 31.63], [3.68, 10.27, 31.58], [3.68, 10.29, 29.5], [1.53, 10.29, 29.34], [3.69, 8.06, 40.4], [3.69, 5.84, 40.65], [1.53, 8.05, 38.25], [3.68, 8.05, 38.33], [3.69, 8.05, 36.07], [3.68, 10.27, 36.07], [1.53, 8.05, 33.77], [3.68, 8.05, 33.85], [3.68, 8.04, 31.6], [1.53, 8.05, 31.56], [1.52, 8.09, 29.43], [3.68, 8.08, 29.28], [3.69, 12.49, 40.4], [3.69, 10.27, 40.65], [1.53, 12.49, 38.25], [3.68, 12.49, 38.33], [3.69, 12.48, 36.07], [3.68, 1.4, 36.07], [1.53, 12.49, 33.79], [3.68, 12.48, 33.85], [3.68, 12.49, 31.63], [1.53, 12.49, 31.56], [1.53, 12.48, 29.47], [3.68, 12.48, 29.25]], "largest_force_eV_per_A": 0.13}, "notes_on_the_results": {"known_limit": "Against measurements of liquid metals on crystals with a gap, this method's works of separation did worse than predicting no change. They are those of ideal, clean faces, and can be many times the measured ones, above all on diamond, SiC and nitrides. Our DFT code often warns that a k-mesh, which is shifted off Γ, lacks the crystal's symmetry. For 107 bulk crystals with that warning, the HSE06 gaps were within 0.1 eV of VASP's. Its effect on the slabs is untested. ", "warnings": ["BPO₄'s bare levels, and so the dipole, are those of its partly filled plane, and may be far from a real surface's. So may the line-up, where the crystals hardly bond."]}, "run_times": ["structure search with the learned potential PET-MAD and D3 (180 atoms): 632 s on 16 vCPUs (AMD EPYC).", "r²SCAN+rVV10 potentials and edges of a bulk crystal in our DFT code (6 atoms): 7 s on 16 vCPUs (AMD EPYC).", "HSE06 band edges of a bulk crystal in our DFT code (6 atoms): 7 s on 16 vCPUs (AMD EPYC).", "r²SCAN+rVV10 relaxation of a slab in our DFT code, 3 runs (72 to 180 atoms): 74 to 918 s each on 16 vCPUs (AMD EPYC).", "r²SCAN+rVV10 single point of a slab in our DFT code (180 atoms): 275 s on 60 vCPUs (Intel Xeon).", "r²SCAN+rVV10 single point of a slab in our DFT code, 2 runs (72 to 108 atoms): 77 to 105 s each on 16 vCPUs (AMD EPYC)."]}